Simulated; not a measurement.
{"formula": "La5Mn2B6", "space_group": "R-3m", "property": "altermagnetism and spin splitting", "method": {"name": "r²SCAN", "program": "dft", "known_error": "Its classing of a given order agreed with a second analysis for all 137 antiferromagnets in our tests, so it is as sure as the calculated order and structure."}, "notes": ["In the calculated order, spins are opposed in all of the Mn–Mn pairs at 4.03 Å and in none at 5.50 Å. The real crystal's pattern can be another.", "The remaining notes are on the crystal's structure and ground state.", "r²SCAN can give a metal moments that are too large, or that the real one lacks, and can choose the wrong order."], "values": {"is_altermagnet": false, "largest_spin_moment_within_a_sphere_μB": 2.73}, "structure": {"cell": {"a": 5.499, "c": 26.571}, "sites": [["La", "3a", 0, 0, 0], ["La", "6c", 0, 0, 0.2483], ["La", "6c", 0, 0, 0.4199], ["Mn", "6c", 0, 0, 0.1201], ["B", "18g", 0.3329, 0, 0.5]], "relaxed_in": "r²SCAN", "starting_structure": "a guess, made by putting other elements into a structure that a learned potential had relaxed, and scaling its cell"}, "ground_state": {"method": "r²SCAN", "program": "dft", "energy_above_hull_meV_per_atom": 16, "magnetic_order": "antiferromagnetic"}, "notes_on_the_results": {"notes": ["It isn't an altermagnet, since a translation takes one spin's atoms to the other's, which makes the two spins' bands the same at every k-point. None of the orders that were searched is one."]}}